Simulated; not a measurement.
{"property": "cleavage with guests", "host": "CoSi2", "host_structure": "fluorite-type", "plane": "(1 1 1)", "guest": "Mn on Co sites", "coverage": "2.05 per nm², which is 1 in 4 of the plane's own cells", "series": ["The cleavage of fluorite-type CoSi2 on (1 1 1), with guests on Co sites, 1 in 4 cells", "The cleavage of fluorite-type CoSi2 on (1 1 1), with Mn on Co sites"], "definition": "The guests lie in an ordered sheet at the cut. The work of separation is the energy to part the crystal at a cut, per unit area, and so is the sum of the two new faces' energies. The rigid one moves the two sides apart with no atom relaxed, and the traction is its slope with the opening. The relaxed work's change for each guest is the guest's energy on the new face less that in the crystal, which is the segregation energy in Rice and Wang's theory of embrittlement. A negative one weakens the crystal. The number of guests is fixed, as in a fast fracture, and every cell is neutral. The relaxed work takes them from their lowest form in the crystal to their lowest on a face, and the rigid one parts the crystal as it has relaxed around them. The rigid values are those of one cut. The cut one layer further along, or one that leaves the guests on the other half, can be weaker. Other defects of the same atoms in the crystal, such as an interstitial guest beside a vacancy, weren't searched, and may be lower. The z axis is the plane's normal, so a slab's upper face is (1 1 1).", "method": "r²SCAN in VASP 6.6.1 (a patched build), on 48 sites that are 12.3 Å thick, in a cell of 7.51 × 7.51 Å at 60°, with about 12.5 Å of vacuum once they're apart. The learned potential PET-MAD ranked the plane's cuts, of which r²SCAN's lowest was taken, and searched the clean faces for a reconstruction in this cell. It then relaxed the guest from the faces' outermost Co sites, and from each sort of Co site in the crystal, in 22 relaxations. r²SCAN relaxed the lowest forms, and every value and structure here is DFT's. In the crystal the plane's lattice and the cell's lean were held, and its height relaxed on the coarser mesh, so the traction at no opening isn't quite zero. The guest started from 10.5 and 3.5 μB, which VASP spreads over all its valence electrons, so that its d shell gets under half. In the guest's relaxations, the host's own atoms were given moments only on a face whose clean form has some. Proposed forms in which a layer peels off were left out, since in a metastable crystal they begin another phase. So were clean faces on which the search's heat or hard shakes had put an atom on another element's site, or sunk one metal below another, which takes diffusion. The slab's middle, with 16 of its atoms, was held as in the crystal. The rest was relaxed on 12 k-points, and the energy is on 36 k-points, with Methfessel–Paxton smearing of 0.2 eV and, where its faces differ, a dipole correction. A relaxation had that only if the slab has a gap and its two vacuum levels differ by over 1 eV. The closed cell has the same points in the plane, and its cut was opened by lengthening its third vector, with fewer points along that as it opens, which can move the curve's tail by up to 3% of the work. All values are from plane waves to 600 eV and the PAW datasets Co_sv_GW, Si and Mn_sv_GW. Stresses were corrected for the basis's Pulay stress. Moments, parallel on each face, were tried on any d elements among the atoms that lose bonds. A magnetic state is given if it's over 4 meV lower, so where moments are just setting in, a traction can be too high by a few per cent of the peak. PBEsol, RPBE and r²SCAN+rVV10 repeated the key energies, and the traction at r²SCAN's peak, as single points on its structures, strained to their own lattices, but for r²SCAN+rVV10, which is on r²SCAN's. The other functionals had the starting moments of r²SCAN's magnetic states, and tried no others. Bader's charges are from critic2. Neighbours are listed out to 2.81 Å, or to 1.22 times the nearest one's distance if that is more, and gaps are those on the k-mesh. There is no spin–orbit coupling, zero-point motion or temperature.", "known_errors": "Values of this sort haven't been checked against measurements. In a few tests, a finer k-mesh, a thicker slab or single points in a second code, our DFT code, moved a guest's change in the relaxed work by about 0.01 eV, or under 1% of its cell's work. A harder search of 9 random cases moved none by over 0.01 eV. Those forms are included, but a face, or a guest on a site, may have a lower one too. The changes in the rigid work and the traction depend far more on the guest's form, and on how it lies to the cut: with N in AlN, two equally low forms give the first as 0.0 and −1.0 eV. ", "change_in_the_relaxed_work_eV_per_guest": {"r2SCAN": -0.39, "PBEsol": -0.05, "RPBE": -0.14, "r2SCAN+rVV10": -0.39}, "agreement_on_that_change": "The methods agree on the sign. They span 0.34 eV, or 140% of their mean size.", "change_in_the_relaxed_work_percent": {"r2SCAN": -3.8, "PBEsol": -0.5, "RPBE": -1.8, "r2SCAN+rVV10": -3.3}, "change_in_the_rigid_work_eV_per_guest": {"r2SCAN": -0.33, "PBEsol": -0.23, "RPBE": -0.24, "r2SCAN+rVV10": -0.34}, "change_in_the_peak_traction_percent": {"r2SCAN": -2.0, "PBEsol": -1.0, "RPBE": -1.2, "r2SCAN+rVV10": -2.4}, "agreement_on_the_traction's_change": "A method is within 1.5 percentage points of zero, so the sign is unsure. The methods span 1.4 percentage points, or 85% of their mean size.", "relaxed_work_of_separation_J_per_m2": {"with_guests": {"r2SCAN": 3.23, "PBEsol": 3.41, "RPBE": 2.58, "r2SCAN+rVV10": 3.71}, "clean": {"r2SCAN": 3.36, "PBEsol": 3.42, "RPBE": 2.63, "r2SCAN+rVV10": 3.84}}, "peak_traction_GPa": {"with_guests": {"r2SCAN": 30.1, "PBEsol": 28.9, "RPBE": 24.9, "r2SCAN+rVV10": 31.1}, "clean": {"r2SCAN": 30.7, "PBEsol": 29.2, "RPBE": 25.2, "r2SCAN+rVV10": 31.8}}, "cut": {"bonds_broken_in_the_cell": "8 Co–Si of 2.30 Å, 12 Si–Si of 2.66 Å", "outermost_atoms": "4 Si on both faces", "gap_between_its_atomic_planes_ang": 1.53}, "perfect_crystal_r2SCAN": {"space_group": "Fm-3m (225)", "conventional_cell_to_which_the_indices_refer": {"a_ang": 5.313}, "atoms": [{"element": "Si", "neighbours_ang": "4 Co at 2.300, 6 Si at 2.656", "bader_charge_e": 0.61}, {"element": "Co", "neighbours_ang": "8 Si at 2.300", "bader_charge_e": -1.22}]}, "guest_in_the_crystal_r2SCAN": {"distance_from_the_cut's_middle_ang": 1.56, "neighbours_ang": "6 Si at 2.358, 2 Si at 2.374", "bader_charge_e": -0.32, "moment_muB": 1.91, "expansion_along_the_normal_ang": 0.03, "starts_on_the_coarser_mesh": [{"start": "one of the search's, from 10.5 μB on the guest", "ended": "as the one given"}, {"start": "one of the search's, from 3.5 μB on the guest", "energy_eV": 0.0}, {"start": "one of the search's, from 10.5 μB on the guest", "energy_eV": 0.0}], "structure": {"cell_ang": [[7.513, 0.0, 0.0], [3.757, 6.507, 0.0], [-3.757, -2.169, 12.295]], "atoms_ang": ["Si 0.000 0.000 0.837", "Co 1.885 1.089 1.552", "Si -1.883 -1.087 2.309", "Si 1.878 1.084 3.855", "Co 3.757 2.169 4.610", "Si 0.000 0.000 5.376", "Si 3.757 2.169 6.908", "Co 5.628 3.249 7.669", "Si 1.874 1.082 8.438", "Si 5.589 3.227 9.967", "Si 3.757 2.169 11.528", "Si 1.874 3.256 0.783", "Co 3.757 4.330 1.552", "Si 0.000 2.174 2.309", "Si 3.757 4.338 3.855", "Co 5.635 5.422 4.610", "Si 1.878 3.254 5.366", "Si 5.631 5.425 6.912", "Co 7.513 6.515 7.669", "Si 3.757 4.343 8.438", "Si 7.513 6.560 9.967", "Co 9.392 7.591 10.758", "Si 5.589 5.449 11.549", "Si 3.757 -0.005 0.783", "Co 5.628 1.089 1.552", "Si 1.883 -1.087 2.309", "Si 5.635 1.084 3.855", "Co 7.513 2.169 4.610", "Si 3.757 0.000 5.366", "Si 7.513 2.164 6.912", "Co 9.399 3.249 7.669", "Si 5.639 1.082 8.438", "Si 9.438 3.227 9.967", "Co 11.270 4.338 10.758", "Si 7.513 2.116 11.549", "Si 5.639 3.256 0.783", "Co 7.513 4.338 1.537", "Si 3.757 2.169 2.313", "Si 7.513 4.338 3.845", "Co 9.392 5.422 4.610", "Si 5.635 3.254 5.366", "Si 9.396 5.425 6.912", "Co 11.270 6.507 7.684", "Si 7.513 4.338 8.384", "Si 11.270 6.507 9.987", "Co 13.148 7.591 10.758", "Si 9.438 5.449 11.549", "Mn 7.513 4.338 10.758"]}}, "guest_on_a_face_r2SCAN": {"face": "upper", "height_over_the_host's_outermost_atom_ang": -0.34, "neighbours_ang": "3 Si at 2.373, 3 Si at 2.455, 1 Si at 2.650", "bader_charge_e": 0.14, "moment_muB": 2.79, "work_function_eV": {"upper_face": 4.97, "lower_face": 5.2}, "moment_muB_per_cell": 3.15, "starts_on_the_coarser_mesh": [{"start": "one of the search's, from 10.5 μB on the guest", "ended": "as the one given"}, {"start": "one of the search's, from 3.5 μB on the guest", "energy_eV": 0.0}], "structure": {"cell_ang": [[7.513, 0.0, 0.0], [3.757, 6.507, 0.0], [0.0, 0.0, 23.2]], "atoms_ang": ["Si 0.000 0.000 6.374", "Co 1.879 1.084 7.029", "Si -1.877 -1.084 7.788", "Si 1.880 1.085 9.326", "Co 3.757 2.169 10.084", "Si 0.000 0.000 10.851", "Si 3.757 2.169 12.385", "Co 5.635 3.253 13.151", "Si 1.884 1.087 13.897", "Si 5.643 3.257 15.438", "Si 3.757 2.169 16.796", "Si 1.877 3.254 6.386", "Co 3.757 4.337 7.029", "Si 0.000 2.167 7.788", "Si 3.757 4.336 9.326", "Co 5.635 5.422 10.084", "Si 1.879 3.253 10.851", "Si 5.635 5.422 12.385", "Co 7.514 6.506 13.151", "Si 3.757 4.331 13.897", "Si 7.514 6.498 15.438", "Co 9.389 7.593 16.192", "Si 5.480 5.512 16.944", "Si 3.757 -0.002 6.386", "Co 5.635 1.084 7.029", "Si 1.878 -1.084 7.788", "Si 5.634 1.085 9.326", "Co 7.514 2.169 10.084", "Si 3.757 0.000 10.851", "Si 7.514 2.169 12.385", "Co 9.392 3.253 13.151", "Si 5.630 1.087 13.897", "Si 9.384 3.257 15.438", "Co 11.270 4.333 16.192", "Si 7.514 1.989 16.944", "Si 5.637 3.254 6.386", "Co 7.514 4.337 7.042", "Si 3.757 2.169 7.790", "Si 7.514 4.337 9.335", "Co 9.392 5.422 10.084", "Si 5.635 3.253 10.851", "Si 9.392 5.422 12.385", "Co 11.270 6.506 13.151", "Si 7.514 4.337 13.955", "Si 11.270 6.506 15.408", "Co 13.152 7.593 16.192", "Si 9.548 5.512 16.944", "Mn 7.514 4.337 16.605"]}}, "clean_slab_r2SCAN": {"work_function_eV": 5.18, "largest_move_from_the_crystal's_sites_ang": 0.13}, "rigid_opening_with_guests_r2SCAN": {"columns": ["opening_ang", "energy_J_per_m2", "traction_GPa", "largest_moment_muB"], "rows": ["0 | 0.0 | 0.26 | 1.91", "0.25 | 0.405 | 26.9 | 2.04", "0.45 | 0.99 | 30.1 | 2.11", "0.65 | 1.566 | 27.2 | 2.13", "0.9 | 2.169 | 21.1 | 2.13", "1.4 | 2.899 | 8.59 | 2.16", "2.2 | 3.212 | 1.92 | 2.19", "apart | 3.374 | – | 2.22"]}, "rigid_opening_clean_r2SCAN": {"columns": ["opening_ang", "energy_J_per_m2", "traction_GPa"], "rows": ["0 | 0.0 | 0.26", "0.25 | 0.413 | 27.4", "0.45 | 1.008 | 30.7", "0.65 | 1.592 | 27.8", "0.9 | 2.206 | 21.7", "1.4 | 2.965 | 8.74", "2.2 | 3.303 | 2.13", "apart | 3.483 | –"]}, "run_times": ["r²SCAN relaxation of the crystal, in VASP (3 atoms): 308 s on 16 vCPUs (AMD EPYC).", "a search of cuts and their faces on the learned potential PET-MAD (12 atoms): 137 s on 16 vCPUs (AMD EPYC).", "r²SCAN relaxation of a slab, in VASP (12 atoms): 351 s on 16 vCPUs (AMD EPYC).", "r²SCAN trial of moments, in VASP (12 atoms): 298 s on 16 vCPUs (AMD EPYC).", "r²SCAN relaxation of a slab, from a shake, in VASP (12 atoms): 1,042 s on 16 vCPUs (AMD EPYC).", "a search of faces in a wider cell on the learned potential PET-MAD (48 atoms): 254 s on 16 vCPUs (Intel Xeon).", "r²SCAN relaxation of a slab, in VASP, 3 runs (48 atoms): 538 to 6,326 s each on 32 vCPUs (AMD EPYC, Intel Xeon).", "r²SCAN trial of moments, in VASP (48 atoms): 1,519 s on 32 vCPUs (AMD EPYC).", "r²SCAN relaxation of a slab, from a shake, in VASP (48 atoms): 2,928 s on 32 vCPUs (AMD EPYC).", "a search of a guest's sites on the learned potential PET-MAD (48 atoms): 158 s on 16 vCPUs (AMD EPYC).", "r²SCAN single point of the closed cell, in VASP, 3 runs (48 atoms): 535 to 1,798 s each on 32 vCPUs (AMD EPYC, Intel Xeon).", "r²SCAN single point of a slab, in VASP, 4 runs (48 atoms): 1,134 to 6,750 s each on 32 vCPUs (AMD EPYC).", "r²SCAN single point of a partly opened cut, in VASP, 12 runs (48 atoms): 600 to 3,599 s each on 32 vCPUs (AMD EPYC, Intel Xeon).", "PBEsol relaxation of the crystal, in VASP (3 atoms): 21 s on 16 vCPUs (AMD EPYC).", "PBEsol single point of the closed cell, in VASP, 3 runs (48 atoms): 426 to 1,750 s each on 32 vCPUs (AMD EPYC, Intel Xeon).", "PBEsol single point of a slab, in VASP, 5 runs (48 atoms): 687 to 2,918 s each on 32 vCPUs (AMD EPYC, Intel Xeon).", "PBEsol single point of a partly opened cut, in VASP, 3 runs (48 atoms): 433 to 1,841 s each on 32 vCPUs (AMD EPYC, Intel Xeon).", "RPBE relaxation of the crystal, in VASP (3 atoms): 29 s on 16 vCPUs (AMD EPYC).", "RPBE single point of the closed cell, in VASP, 2 runs (48 atoms): 679 to 1,439 s each on 32 vCPUs (AMD EPYC).", "RPBE single point of a slab, in VASP, 4 runs (48 atoms): 578 to 2,417 s each on 32 vCPUs (AMD EPYC, Intel Xeon).", "RPBE single point of a partly opened cut, in VASP, 2 runs (48 atoms): 501 to 1,165 s each on 32 vCPUs (AMD EPYC).", "r²SCAN+rVV10 single point of the closed cell, in VASP, 2 runs (48 atoms): 1,139 to 2,280 s each on 32 vCPUs (AMD EPYC).", "r²SCAN+rVV10 single point of a slab, in VASP, 4 runs (48 atoms): 1,374 to 3,093 s each on 32 vCPUs (AMD EPYC, Intel Xeon).", "r²SCAN+rVV10 single point of a partly opened cut, in VASP, 2 runs (48 atoms): 1,111 to 2,294 s each on 32 vCPUs (AMD EPYC, Intel Xeon).", "r²SCAN relaxation of the crystal with its guest, in VASP, 3 runs (48 atoms): 2,650 to 10,701 s each on 32 vCPUs (AMD EPYC, Intel Xeon)."]}